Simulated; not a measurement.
{"reaction": "Mo(CH2CHCH2)Cp(CO)2 + AlH(CH3)2 → MoHCp(CO)2 + Al(CH2CHCH2)(CH3)2", "what": "Exchange of ligands in the gas: CH2CHCH2 on Mo changes places with H on the Al of AlH(CH3)2.", "abbreviations": {"Cp": "cyclopentadienyl, C5H5", "CH2CHCH2": "allyl"}, "about": "One reaction of two uncharged molecules in the gas. The first is a precursor for atomic layer or chemical vapour deposition, a fragment of one or the product of its earlier exchanges, and the other a co-reactant, etchant, by-product or radical that it may meet. Such reactions run where doses overlap, and are only analogues of those on a surface. The reaction was listed by rule, so the same pair may react faster in another way, and its molecules may never have been made. Each is taken as a monomer, though some, such as BH3 and many of Al's, dimerise. Formulas show which atoms are joined, and no multiple bonds.", "method": {"program": "PySCF 2.15.1, in Gaussian basis sets with density fitting. Elements beyond Kr have scalar-relativistic core potentials, and lighter ones no relativity.", "search": "The learned potential OrbMol-v2 searched each molecule's shapes, conformers and spins. It sought the path from random guesses with the bonds half made, and by drawing the free molecules together, and followed each saddle down on both sides. Isomers of one complex are taken to interconvert freely.", "structures": "The lowest few forms of each molecule and the lowest path's saddles were relaxed in ωB97X-D3(BJ), in def2-TZVP with def2-SVP on C and H. So were that path's intermediates, and the reactants' complex and the deepest one where the potential binds them by over 34 kJ/mol, in one whole spin. That functional also gave the harmonic vibrations (by finite differences), the dipoles, the Mayer bond orders and the Hirshfeld charges, whose free atoms are spherical, spin-restricted Hartree–Fock ones.", "energies": "Single points on those structures in def2-TZVPD, with no counterpoise correction. ωB97M-V is the main method, and each molecule has the spin that is lowest in it. Open shells are unrestricted, and so is a singlet saddle, pair's complex or molecule with a partly filled d shell, where ωB97X-D3(BJ) finds that lower. Those states were tested for stability only in that functional, from which the others start. The d⁰ molecules of Cr, Ru and Os were tested too, unless a doubt says otherwise, but are taken as open shells only where all four functionals prefer that by 8 kJ/mol or more, since exact exchange favours it. Other singlet molecules are restricted and untested. r²SCAN has no exact exchange, and usually puts barriers too low. Spin–orbit coupling is left out, but for the levels of free O, OH and halogen atoms, which are from separate first-order PBE0 runs in our DFT code.", "thermal_terms": "Ideal gases at 1 bar, of rigid rotors with unscaled harmonic vibrations, each in one conformer. The entropy of modes under about 100 cm⁻¹ is damped by Grimme's formula. All the methods share these terms.", "rates": "Transition-state theory from the free reactants over each saddle, with Eckart's tunnelling. That is in series with their meeting, as hard spheres 5 Å across, and with the products' parting, by detailed balance with such a meeting (or for a single product, with its falling apart at kT/h). They're forward rates, in the limit of high pressure, with any complex in a steady state. An error of 10 kJ/mol changes one eightfold at 300 °C. The shared entropies' error can be tenfold too, and isn't in the spread."}, "known_errors": ["Against measurements on small molecules, ωB97M-V missed three of our five marks. Its reaction enthalpies are off by 7 kJ/mol on average (8%) in 27 cases with no transition metal, which passed, and by 20 (24%) in 14 with one, which missed. Its 16 rates of abstraction are off threefold on average, which passed. Its 12 other rates are off twentyfold, and their changes between like cases by 106%, which missed. The worst are its only two of transition metals: Ti(NMe2)4 with NH3 is ten million times too slow, for no known reason, and Fe(CO)4 with H2, which changes spin, 20,000 times too fast. Its 20 activation energies are off by 7 kJ/mol (42%), which missed. In that order CCSD(T), which lacks that Ti case, is off by 6%, 16%, elevenfold, eightfold and 21%. Four more cases have no calculated rate. Nearly all the rates are of silanes and germanes, and none is of Mo, W, Ru, Rh or Ir, nor of an exchange between centres, a silylation, an addition to an oxo or a transfer of O.", "In 47 random cases with a rate, most of them small, a separate search from other random starts gave one over ten times higher in 1 (2%), by 300,000 times, and over ten times lower in 2.", "DFT refines only the potential's lowest saddle for a stage, unless that fails. "], "molecules": {"Mo(CH2CHCH2)Cp(CO)2": {"spin": "singlet", "reacting_bonds": ["Mo–C 2.20 Å, order 0.59; summed over that group's 3 donor atoms, 1.98"], "charges_e": ["Mo +0.38"], "dipole_D": 3.95, "symmetry_number": 1}, "AlH(CH3)2": {"spin": "singlet", "reacting_bonds": ["Al–H 1.59 Å, order 0.94"], "charges_e": ["Al +0.55"], "dipole_D": 0.75, "symmetry_number": 2}, "MoHCp(CO)2": {"spin": "singlet", "other_spins_over_it_kJ_mol": {"triplet": {"ωB97M-V": 9.6, "PW6B95-D3(BJ)": 25.3, "PBE0-D3(BJ)": 18.6, "r²SCAN-D4": 17.5}}, "reacting_bonds": ["Mo–H 1.67 Å, order 0.80"], "charges_e": ["Mo +0.36"], "dipole_D": 3.51, "symmetry_number": 1}, "Al(CH2CHCH2)(CH3)2": {"spin": "singlet", "reacting_bonds": ["Al–C 2.00 Å, order 0.89; summed over that group's 3 donor atoms, 1.48"], "charges_e": ["Al +0.49"], "dipole_D": 0.7, "symmetry_number": 1}}, "reaction_enthalpy_at_298_K_kJ_mol": {"ωB97M-V": 127.1, "PW6B95-D3(BJ)": 128.2, "PBE0-D3(BJ)": 131.7, "r²SCAN-D4": 127.6, "range": "4.6 kJ/mol, 4% of their mean size", "signs": "agree"}, "of_which_zero_point_kJ_mol": -2.1, "reaction_entropy_at_298_K_J_mol_K": 27.0, "ωB97M-V_reaction_free_energy_at_1_bar_kJ_mol": {"100 °C": 116.7, "200 °C": 113.5, "300 °C": 110.2, "400 °C": 106.8}, "paths": [{"whole_spin": "singlet", "tries": 88, "path": "The lowest found. A lower one may exist.", "stages": [{"saddle_between": "the reactants' complex and an intermediate with both the old and the new bonds, by descents on the potential, whose saddle is like this one", "imaginary_mode_cm-1": "346i", "enthalpy_over_the_free_reactants_at_298_K_kJ_mol": {"ωB97M-V": 70.5, "PW6B95-D3(BJ)": 58.2, "PBE0-D3(BJ)": 62.5, "r²SCAN-D4": 57.6, "range": "12.9 kJ/mol, 21% of their mean size", "signs": "agree"}, "of_which_zero_point_kJ_mol": 3.3, "entropy_at_298_K_J_mol_K": -183.9, "parting": ["Mo–C 2.37 Å, order 0.50; summed over that group's 3 donor atoms, 1.37", "Al–H 1.61 Å, order 0.65"], "forming": ["Mo–H 2.33 Å, order 0.24", "Al–C 2.16 Å, order 0.50; summed over that group's 3 donor atoms, 0.52"], "other_bonds_between_the_two": ["Mo–Al 3.14 Å, order 0.17"], "charge_on_the_first_reactants_atoms_e": 0.29, "structure_Å": "Mo 0.00 0.00 0.00; C -1.05 2.48 -0.38; H -1.13 2.38 -1.46; H -1.59 3.37 -0.01; C 0.27 2.35 0.18; H 0.40 2.60 1.24; C 1.35 1.90 -0.56; H 2.33 1.79 -0.08; H 1.37 2.07 -1.64; C 0.20 -0.91 2.32; H -0.35 -0.51 3.17; C 1.46 -0.47 1.87; H 2.07 0.29 2.36; C 1.80 -1.21 0.70; H 2.74 -1.14 0.15; C 0.72 -2.10 0.41; H 0.70 -2.84 -0.39; C -0.29 -1.88 1.40; H -1.24 -2.40 1.46; C -1.50 -0.56 -1.16; O -2.31 -0.95 -1.87; C 0.78 -0.20 -1.75; O 1.26 -0.39 -2.79; Al -2.48 1.63 1.01; C -2.47 3.03 2.42; H -3.06 2.70 3.29; H -2.93 3.97 2.07; H -1.46 3.27 2.79; C -4.18 1.32 0.08; H -4.53 2.25 -0.40; H -4.16 0.54 -0.70; H -4.96 1.03 0.80; H -1.68 0.36 1.58"}, {"saddle_between": "an intermediate with both the old and the new bonds and the products' complex, by descents in DFT", "imaginary_mode_cm-1": "145i", "enthalpy_over_the_free_reactants_at_298_K_kJ_mol": {"ωB97M-V": 63.0, "PW6B95-D3(BJ)": 60.1, "PBE0-D3(BJ)": 64.7, "r²SCAN-D4": 61.1, "range": "4.6 kJ/mol, 7% of their mean size", "signs": "agree"}, "of_which_zero_point_kJ_mol": 3.6, "entropy_at_298_K_J_mol_K": -178.4, "parting": ["Mo–C 3.30 Å, order 0.09", "Al–H 1.84 Å, order 0.28"], "forming": ["Mo–H 1.75 Å, order 0.61", "Al–C 2.00 Å, order 0.87; summed over that group's 3 donor atoms, 1.08"], "other_bonds_between_the_two": ["Mo–Al 2.85 Å, order 0.25"], "charge_on_the_first_reactants_atoms_e": 0.12, "structure_Å": "Mo 0.00 0.00 0.00; C -1.66 -0.65 5.35; H -0.87 -0.03 5.77; H -2.53 -0.85 5.98; C -1.57 -1.18 4.12; H -2.41 -1.78 3.75; C -0.47 -0.93 3.13; H 0.51 -0.79 3.62; H -0.38 -1.77 2.43; C -0.93 -0.22 -2.12; H -1.34 -1.16 -2.51; C 0.43 0.20 -2.19; H 1.26 -0.34 -2.66; C 0.51 1.50 -1.59; H 1.41 2.11 -1.51; C -0.81 1.87 -1.18; H -1.09 2.81 -0.69; C -1.69 0.82 -1.53; H -2.76 0.80 -1.32; C 0.35 -1.97 0.05; O 0.62 -3.09 0.03; C 1.86 -0.09 0.53; O 2.99 -0.11 0.76; Al -1.08 0.86 2.50; C -2.78 0.67 1.51; H -2.86 -0.19 0.82; H -3.12 1.57 0.98; H -3.52 0.46 2.31; C -0.76 2.42 3.64; H -0.82 3.36 3.06; H -1.50 2.48 4.45; H 0.24 2.39 4.10; H 0.25 1.18 1.27"}], "lowest_complexes_found": [{"what": "an intermediate with both the old and the new bonds", "enthalpy_over_the_free_reactants_at_298_K_kJ_mol": {"ωB97M-V": -42.3, "PW6B95-D3(BJ)": -39.6, "PBE0-D3(BJ)": -41.5, "r²SCAN-D4": -38.6, "range": "3.7 kJ/mol, 9% of their mean size", "signs": "agree"}, "entropy_at_298_K_J_mol_K": -182.6, "parting": ["Mo–C 2.29 Å, order 0.68; summed over that group's 3 donor atoms, 1.24", "Al–H 1.77 Å, order 0.26"], "forming": ["Mo–H 1.75 Å, order 0.62", "Al–C 1.99 Å, order 0.93; summed over that group's 3 donor atoms, 0.98"], "other_bonds_between_the_two": ["Mo–Al 3.27 Å, order 0.17"], "charge_on_the_first_reactants_atoms_e": 0.15}, {"what": "the reactants' complex", "enthalpy_over_the_free_reactants_at_298_K_kJ_mol": {"ωB97M-V": -49.1, "PW6B95-D3(BJ)": -50.4, "PBE0-D3(BJ)": -51.5, "r²SCAN-D4": -56.2, "range": "7.1 kJ/mol, 14% of their mean size", "signs": "agree"}, "entropy_at_298_K_J_mol_K": -171.6, "parting": ["Mo–C 2.20 Å, order 0.59; summed over that group's 3 donor atoms, 1.98", "Al–H 1.61 Å, order 0.90"], "forming": ["Mo–H 4.06 Å, order 0.00", "Al–C 4.16 Å, order 0.00"], "other_bonds_between_the_two": ["O–Al 2.08 Å, order 0.34"], "charge_on_the_first_reactants_atoms_e": 0.26}]}], "rates": {"°C": [100, 200, 300, 400], "log10_rate_constant_cm3_per_molecule_and_s": {"ωB97M-V": [-26.2, -23.7, -22.1, -21.1], "PW6B95-D3(BJ)": [-26.1, -22.7, -21.3, -20.4], "PBE0-D3(BJ)": [-26.6, -23.2, -21.7, -20.7], "r²SCAN-D4": [-26.0, -22.7, -21.3, -20.4], "range": [0.6, 1.0, 0.8, 0.7]}, "ωB97M-V_log10_chance_per_collision": [-16.7, -14.2, -12.7, -11.7], "ωB97M-V_limited_at_300_°C_by": "a saddle", "ωB97M-V_tunnelling_factor_at_the_highest_saddle": [1.0, 1.0, 1.0, 1.0]}, "run_times": ["search over shapes, conformers and spins, with the learned potential OrbMol-v2, 4 runs (10 to 23 atoms): 15 to 249 s each on 4 vCPUs (AMD EPYC).", "ωB97X-D3(BJ) relaxations and vibrations, and single points in four functionals, in PySCF, 3 runs (16 to 23 atoms): 401 to 6,035 s each on 8 vCPUs (AMD EPYC, Intel Xeon).", "ωB97X-D3(BJ) relaxations and vibrations, and single points in four functionals, in PySCF (10 atoms): 106 s on 4 vCPUs (AMD EPYC).", "search for a reaction's path, with the learned potential OrbMol-v2 (33 atoms): 2,106 s on 16 vCPUs (AMD EPYC).", "ωB97X-D3(BJ) saddle search and vibrations, and single points in four functionals, in PySCF (33 atoms): 7,624 s on 16 vCPUs (AMD EPYC).", "ωB97X-D3(BJ) single points along a path, and a saddle search from its top, in PySCF (33 atoms): 24,954 s on 16 vCPUs (Intel Xeon).", "ωB97X-D3(BJ) relaxation of a complex, its vibrations, and single points in four functionals, in PySCF, 2 runs (33 atoms): 7,568 to 8,195 s each on 16 vCPUs (AMD EPYC, Intel Xeon)."]}